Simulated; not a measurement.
{"series": "Pairs of Y on a site of Hf with a defect on a site of O in polar Hf0.5Zr0.5O2 with its cations ordered, at the charge +1", "what_changes": "the partner", "about": "These values are gathered from the members' own records, and the series may have further members that aren't given here. A pair of members is compared in the methods that have both. The methods disagree on it if two put it in opposite orders, each by more than any stated margin, and it's otherwise too close to tell if one is within that margin. Signs are counted likewise. A percentage is null where the mean size is within the margin. Agreement between methods doesn't show that they're right.", "quantities": [{"quantity": "the relaxation volume with the Fermi level tied to the conduction band's edge, in Å³", "methods_and_checks": ["Plane-wave PAW DFT, from supercells' stresses, with each method on its own lattice. Against measurements, and as a share of their mean size, HSE06 missed the volumes of 12 dopants in Si, Ge, GaAs and diamond by 20% on average, the pressure shifts of 16 levels in Si, Ge, GaAs and InP by 19%, and the traceless dipoles of 6 defects in Si and diamond by 26%, with every clear sign right. Most of those levels' shifts are largely the band's own. No other host was checked, and so no oxide or nitride."], "members": [{"member": "C on a site of O", "HSE06": 12.9, "DD-r²SCAN": 13.2, "r²SCAN": 13.5}, {"member": "a vacancy of O", "HSE06": 7.1, "DD-r²SCAN": 7.7, "r²SCAN": 7.8}], "agreement": {"margin": 0.7, "all methods": {"on_each_member's_sign": {"agree": 2, "disagree": 0}, "on_each_pair's_order": {"agree": 1, "disagree": 0}}, "DD-r²SCAN against HSE06": {"on_each_member's_sign": {"agree": 2, "disagree": 0}, "on_each_pair's_order": {"agree": 1, "disagree": 0}, "mean_difference": 0.45, "mean_absolute_difference_as_percent_of_the_mean_size": 4.5, "mean_absolute_difference_in_changes_between_members_as_percent_of_their_mean_size": 5.2}, "r²SCAN against HSE06": {"on_each_member's_sign": {"agree": 2, "disagree": 0}, "on_each_pair's_order": {"agree": 1, "disagree": 0}, "mean_difference": 0.65, "mean_absolute_difference_as_percent_of_the_mean_size": 6.5, "mean_absolute_difference_in_changes_between_members_as_percent_of_their_mean_size": 1.7}}}]}